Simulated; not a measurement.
{"formula": "PdBr3", "space_group": "C2/c", "property": "Bader charges", "method": {"name": "r²SCAN+rVV10, with Bader's analysis of the density", "program": "our DFT code", "known_error": "In our tests on over 100 crystals, our DFT code's and VASP's mean charges of an element differed by 0.01 e in the median, and by about 0.3 e at most, in perchlorates, where our DFT code's match a calculation with all the electrons."}, "notes": ["Sites are numbered by element in the order of the structure's list, and are given only where an element's atoms differ by 0.05 e or more.", "A Bader charge is not an oxidation state: in a salt it's usually smaller, and in an alloy it also counts how the atoms share the space.", "Our own script averages the atoms' charges, and gives any maximum of the density on a bond between two like atoms of a non-metal or metalloid to those atoms."], "caution": "The crystal's structure or ground state is in some doubt; see the notes after the results.", "values": {"mean_charges_e": {"Pd": 0.62, "Br": -0.21}, "charges_of_unlike_sites_e": {"Pd1": 0.58, "Pd2": 0.66, "Br1": -0.2, "Br2": -0.27, "Br3": -0.15}, "mean_basin_volumes_Å3": {"Pd": 15.2, "Br": 29.6}}, "structure": {"cell": {"a": 6.276, "b": 11.047, "c": 12.227, "beta": 100.75}, "sites": [["Pd", "4c", 0.25, 0.25, 0], ["Pd", "4e", 0, 0.5885, 0.25], ["Br", "8f", 0.1111, 0.2484, 0.6203], ["Br", "8f", 0.1312, 0.4287, 0.1367], ["Br", "8f", 0.1417, 0.0929, 0.1227]], "relaxed_in": "r²SCAN+rVV10", "starting_structure": "a guess, made by putting other elements into another crystal's structure, and relaxing or resizing it with learned potentials"}, "ground_state": {"method": "r²SCAN+rVV10", "program": "our DFT code", "energy_above_hull_meV_per_atom": 0, "magnetic_order": "none"}, "notes_on_the_results": {"notes": ["The remaining notes are on the crystal's structure and ground state.", "In r²SCAN+rVV10, a gap as narrow as this crystal's is often half the real one, or less."]}, "run_times": {"this_property": ["Our DFT code, r²SCAN+rVV10 single point with Bader charges (16 atoms, 108 k-points): 28 s on 16 vCPUs (Intel Xeon)."]}}